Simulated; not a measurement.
{"material": "P4/nmm PrOI(001) on I-42d CaGeN₂(100)", "family": "junctions of semiconductors and insulators", "design": {"substrate": "CaGeN2", "film": "PrOI", "fit": 1}, "method": "One abrupt interface between two stoichiometric slabs in vacuum, at 0 K, with the film strained to the substrate. Indices are on the axes of each space group's standard setting. Each crystal was relaxed beforehand in r²SCAN+rVV10 in VASP. The learned potential PET-MAD ranked its faces and endings, and with D3 chose the arrangement, and but for magnetic metals and some other magnets set the film's thinning and inner displacements and each slab's far face, which DFT holds as they are. r²SCAN+rVV10 in our DFT code (PAW, 480 eV, dipole correction) relaxed up to 6 Å on each side of the interface, and the same atoms of each slab alone, for up to three pairs of endings. The values are those of the pair with the highest work of separation less the cost of its two cuts, which is the potential's less what the bare slabs gain in DFT. Band edges are those of the unstrained bulk crystals in HSE06, plus any spin–orbit shift from r²SCAN in VASP, lined up by the atoms' potentials in each slab's middle, and followed to the interface along any field there.", "check_against_measurements": {"summary": "The valence offsets were compared with published measurements on 103 pairs, whatever face was measured, and the conduction offsets on 40, many of them derived from measured gaps. They were 0.91 and 0.93 eV off (root mean square). Half of the valence offsets were within 0.38 eV, but 19 missed by over 1 eV, and the worst by 3.9 eV. Sorted afterwards, those with a face that is said to be made neutral by a partly filled plane, or with a warning of a field, did no better than predicting no change, and those with a gap of over 6 eV were about 1.2 eV off. The work and the dipole are unchecked. About a fifth of the library was added after this comparison: most of its magnets, ordered alloys and semimetals, every crystal of over 24 atoms, and those with Pr, Nd or a noble gas.", "properties": {"valence offset": {"bar": "missed, with a mean error in a change of 0.92 eV, against a bar of 0.35 and 1.76 for predicting no change", "least_change_taken_as_resolved": "0.95 eV"}, "conduction offset": {"bar": "missed, with a mean error in a change of 0.70 eV, against a bar of 0.35 and 1.42 for predicting no change", "least_change_taken_as_resolved": "0.95 eV"}}}, "warnings": ["The 4f electrons of Pr are held in the core, as for a trivalent atom, by pslibrary's PAW files with an added f projector that was set by agreement with VASP.", "In real PrOI, 4f levels can lie inside this gap, which may then be narrower by over 1 eV, with a higher valence edge, and neither code has them.", "Nothing tests how far the two crystals would react in time, or whether this interface could be grown. Other faces, endings or oxygen contents can give very different values."], "caution": "Some of these results are doubtful; see the notes after them.", "substrate": {"formula": "CaGeN2", "space_group": "I-42d", "lattice_lengths_A": [5.435, 5.435, 7.067], "face": "(100)", "cells_in_the_ending": 1, "outer_planes_before_relaxing": "N, N at 0.4 Å, Ca₂Ge₂ at 1.4 Å, N at 2.3 Å (the cut goes through a plane of N₂, and leaves it partly filled, with N)", "on_the_relaxed_bare_face": "each element's outermost atom lies at a depth of 0.0 Å for Ca, 0.7 Å for N and 1.7 Å for Ge", "hse06_gap_eV": 4.01, "r2scan_rvv10_gap_without_spin_orbit_coupling_eV": 3.28, "spin_orbit_coupling_included": true, "bare_ionisation_energy_eV": 5.23, "bare_electron_affinity_eV": 1.22}, "film": {"formula": "PrOI", "space_group": "P4/nmm", "lattice_lengths_A": [4.105, 4.105, 9.232], "face": "(001)", "cells_in_the_ending": 1, "outer_planes_before_relaxing": "I, Pr at 1.9 Å", "on_the_relaxed_bare_face": "each element's outermost atom lies at a depth of 0.0 Å for I, 1.9 Å for Pr and 3.1 Å for O", "note": "The lattice lengths are the unstrained crystal's, and the bare levels the strained film's.", "hse06_gap_eV": 4.32, "r2scan_rvv10_gap_without_spin_orbit_coupling_eV": 4.03, "spin_orbit_coupling_included": true, "bare_ionisation_energy_eV": 6.71, "bare_electron_affinity_eV": 2.38}, "fit": "7 cells of PrOI(001) on 3 of CaGeN₂(100), with [210] along [011], in 115.2 Å² and 252 atoms; the film is strained by +2.3% and −4.5% in the plane and +2.7% along its normal", "values": {"valence_offset_eV": -1.85, "conduction_offset_eV": -1.54, "work_of_separation_J_per_m2": 0.25, "shortest_distance_across_A": 3.15, "interface_dipole_eV": -0.38, "alignment": "staggered (type II), with the lower conduction edge in PrOI and the higher valence edge in CaGeN₂"}, "standard_errors": {}, "definitions": {"valence_offset_eV": "The film's valence edge less the substrate's.", "conduction_offset_eV": "The film's conduction edge less the substrate's.", "work_of_separation_J_per_m2": "The energy to part the interface into two relaxed slabs, with the film still strained.", "shortest_distance_across_A": "The shortest distance between an atom of the substrate and one of the film.", "interface_dipole_eV": "How far joining raises the film's levels against the substrate's, from where a common vacuum level puts them."}, "search": ["the learned potential PET-MAD, with D3's dispersion, relaxed 32 placings of 2 pairs of endings, and has a work of separation of 0.35 J/m² for this one", "CaGeN₂ ends, before relaxing and in one cell of its face, in N, N at 0.4 Å, Ca₂Ge₂ at 1.4 Å, N at 2.3 Å (the cut goes through a plane of N₂, and leaves it partly filled, with N)", "PrOI ends, before relaxing and in one cell of its face, in I, Pr at 1.9 Å", "the potential has no spin, and was given La in place of Pr"], "other_endings": ["in the same DFT with CaGeN₂ ending in N, N at 0.4 Å, Ca₂Ge₂ at 1.8 Å, N at 2.7 Å (the cut goes through a plane of N₂, and leaves it partly filled, with N), which ranks 0.06 J/m² behind: valence offset −1.21 eV, conduction offset −0.90 eV, dipole +0.00 eV and work of separation 0.24 J/m², with a bare ionisation energy of 5.50 eV for CaGeN₂ and I–Ca nearest across (its joined cell's furthest atom, of N, moved 2.42 Å; less sure, for states deep in a bare slab's gap, a rearranged joined cell and a rearranged bare slab)"], "bonding": "shortest distance across 3.15 Å (I–Ca, the film's atom first); contacts within 1.17 times their covalent radii and 0.7 Å of both atoms' shortest: I–Ca 2.6 per nm² at 3.15–3.51 Å", "structure": {"cell_A": [[5.435, 7.067, 0.0], [-10.87, 7.067, 0.0], [0.0, 0.0, 51.2]], "symbols": "N N Ca Ca Ge Ge N N N N Ca Ca Ge Ge N N N N Ca Ca Ge Ge N N N N Ca Ca Ge Ge N N N N Ca Ca Ge Ge N N N N Ca Ca Ge Ge N N N N Ca Ca Ge Ge N N N N Ca Ca Ge Ge N N N N Ca Ca Ge Ge N N N N Ca Ca Ge Ge N N N N Ca Ca Ge Ge N N N N Ca Ca Ge Ge N N N N Ca Ca Ge Ge N N N N Ca Ca Ge Ge N N N N Ca Ca Ge Ge N N N N Ca Ca Ge Ge N N N N Ca Ca Ge Ge N N N N Ca Ca Ge Ge N N N N Ca Ca Ge Ge N N N N Ca Ca Ge Ge N N N N Ca Ca Ge Ge N N I Pr O O Pr I I Pr O O Pr I I Pr O O Pr I I Pr O O Pr I I Pr O O Pr I I Pr O O Pr I I Pr O O Pr I I Pr O O Pr I I Pr O O Pr I I Pr O O Pr I I Pr O O Pr I I Pr O O Pr I I Pr O O Pr I I Pr O O Pr I", "substrate_atoms": 168, "positions_from_the_learned_potential_A": [[-2.16, 7.13, 6.89], [-3.76, 9.9, 6.91], [-5.45, 7.21, 7.7], [-2.5, 12.11, 7.63], [-5.02, 10.35, 8.07], [-2.64, 8.63, 7.73], [-1.18, 9.68, 8.55], [-4.44, 11.71, 9.11], [-3.59, 8.3, 9.35], [-6.8, 6.22, 9.6], [-2.73, 10.51, 10.46], [-5.47, 8.71, 10.64], [-2.74, 7.1, 10.52], [-5.47, 12.41, 10.54], [-9.56, 6.24, 11.45], [-1.81, 7.87, 11.95], [-6.37, 4.35, 11.84], [-4.08, 9.72, 12.32], [-5.44, 7.07, 13.25], [-8.15, 5.3, 13.25], [-5.44, 10.6, 13.25], [-2.72, 8.83, 13.25], [-1.36, 9.72, 14.18], [-4.51, 11.48, 14.61], [-3.65, 7.95, 14.61], [-6.79, 6.18, 15.04], [-2.72, 10.6, 15.97], [-5.44, 8.83, 15.97], [-2.72, 7.07, 15.97], [-5.44, 12.37, 15.97], [-9.51, 6.18, 16.9], [-1.79, 7.95, 17.33], [-6.36, 4.42, 17.33], [-4.08, 9.72, 17.76], [-5.44, 7.07, 18.68], [-8.15, 5.3, 18.68], [-5.44, 10.6, 18.68], [-2.72, 8.83, 18.68], [-1.36, 9.72, 19.61], [-4.52, 11.4, 20.09], [-3.68, 7.89, 19.94], [-6.77, 6.21, 20.46], [-2.67, 10.64, 21.5], [-5.41, 8.77, 21.35], [-2.76, 7.19, 21.39], [-5.45, 12.33, 21.42], [-4.08, 13.22, 22.23], [-2.01, 8.48, 22.49], [-6.46, 4.75, 22.94], [-4.11, 9.98, 23.56], [-5.48, 7.29, 24.37], [-3.3, 12.46, 24.25], [-5.84, 10.32, 23.94], [-2.75, 8.69, 24.19], [-1.36, 9.62, 25.1], [-3.3, 7.24, 25.07], [-7.6, 7.13, 6.89], [1.67, 2.83, 6.91], [-0.01, 0.14, 7.7], [2.94, 5.05, 7.63], [0.42, 3.28, 8.07], [-8.08, 8.63, 7.73], [-6.62, 9.68, 8.55], [0.99, 4.64, 9.11], [-9.03, 8.3, 9.35], [4.08, 6.22, 9.6], [-8.17, 10.51, 10.46], [-0.04, 1.64, 10.64], [-8.18, 7.1, 10.52], [-0.03, 5.35, 10.54], [1.32, 6.24, 11.45], [-7.25, 7.87, 11.95], [-6.37, 11.42, 11.84], [1.36, 2.65, 12.32], [-10.87, 7.07, 13.25], [2.72, 5.3, 13.25], [0.0, 3.53, 13.25], [-8.15, 8.83, 13.25], [-6.79, 9.72, 14.18], [0.93, 4.42, 14.61], [-9.08, 7.95, 14.61], [4.08, 6.18, 15.04], [-8.15, 10.6, 15.97], [0.0, 1.77, 15.97], [-8.15, 7.07, 15.97], [0.0, 5.3, 15.97], [1.36, 6.18, 16.9], [-7.22, 7.95, 17.33], [-6.36, 11.48, 17.33], [1.36, 2.65, 17.76], [-10.87, 7.07, 18.68], [2.72, 5.3, 18.68], [0.0, 3.53, 18.68], [-8.15, 8.83, 18.68], [-6.79, 9.72, 19.61], [0.91, 4.48, 20.01], [-9.08, 7.92, 20.0], [4.13, 6.26, 20.51], [-8.23, 10.47, 21.43], [0.06, 1.27, 21.58], [-8.14, 7.06, 21.37], [-0.02, 5.36, 21.37], [1.32, 6.26, 22.28], [-7.37, 8.19, 22.63], [-6.52, 11.52, 22.77], [1.41, 3.01, 23.46], [-0.56, 0.7, 25.85], [2.41, 5.4, 24.12], [-0.31, 3.36, 23.8], [-8.38, 8.67, 24.22], [-6.84, 9.4, 25.08], [-9.29, 7.43, 25.13], [3.27, 7.13, 6.89], [-3.76, 2.83, 6.91], [-0.01, 7.21, 7.7], [-2.5, 5.05, 7.63], [-5.02, 3.28, 8.07], [2.79, 8.63, 7.73], [-1.18, 2.61, 8.55], [-4.44, 4.64, 9.11], [1.84, 8.3, 9.35], [-1.36, 6.22, 9.6], [-2.73, 3.45, 10.46], [-0.04, 8.71, 10.64], [2.69, 7.1, 10.52], [-5.47, 5.35, 10.54], [-4.12, 6.24, 11.45], [3.62, 7.87, 11.95], [-0.93, 4.35, 11.84], [-4.08, 2.65, 12.32], [0.0, 7.07, 13.25], [-2.72, 5.3, 13.25], [-5.44, 3.53, 13.25], [-2.72, 1.77, 13.25], [-1.36, 2.65, 14.18], [-4.51, 4.42, 14.61], [1.79, 7.95, 14.61], [-1.36, 6.18, 15.04], [-2.72, 3.53, 15.97], [0.0, 8.83, 15.97], [2.72, 7.07, 15.97], [-5.44, 5.3, 15.97], [-4.08, 6.18, 16.9], [3.65, 7.95, 17.33], [-0.93, 4.42, 17.33], [-4.08, 2.65, 17.76], [0.0, 7.07, 18.68], [-2.72, 5.3, 18.68], [-5.44, 3.53, 18.68], [-2.72, 1.77, 18.68], [-1.36, 2.65, 19.61], [-4.52, 4.41, 20.09], [1.78, 7.89, 19.96], [-1.34, 6.35, 20.51], [-2.71, 3.37, 21.4], [0.02, 8.51, 21.49], [2.69, 7.1, 21.35], [-5.41, 5.39, 21.42], [-4.15, 6.36, 22.35], [3.43, 8.34, 22.52], [-1.05, 4.52, 22.67], [-4.11, 2.95, 23.47], [0.18, 8.06, 25.95], [-2.85, 5.23, 24.17], [-0.36, 10.46, 23.9], [2.64, 8.78, 24.13], [-1.46, 2.76, 25.02], [2.29, 7.43, 25.27], [2.01, 3.73, 44.31], [0.46, 6.25, 42.35], [2.4, 5.75, 41.11], [0.08, 4.23, 41.13], [2.02, 3.73, 39.89], [0.46, 6.25, 37.98], [2.02, 3.73, 34.7], [0.46, 6.25, 32.79], [2.41, 5.74, 31.51], [0.08, 4.23, 31.55], [2.04, 3.7, 30.35], [0.46, 6.11, 28.35], [-1.87, 4.74, 44.31], [-3.42, 7.26, 42.35], [-1.48, 6.76, 41.11], [-3.81, 5.24, 41.13], [-1.87, 4.74, 39.89], [-3.42, 7.26, 37.98], [-1.86, 4.74, 34.7], [-3.42, 7.26, 32.79], [-1.47, 6.75, 31.54], [-3.82, 5.23, 31.56], [-1.89, 4.75, 30.35], [-3.39, 7.24, 28.42], [-5.75, 5.75, 44.31], [-7.31, 8.27, 42.35], [-5.36, 7.77, 41.11], [-7.69, 6.25, 41.13], [-5.75, 5.74, 39.89], [-7.3, 8.27, 37.98], [-5.75, 5.74, 34.7], [-7.3, 8.27, 32.79], [-5.36, 7.77, 31.54], [-7.69, 6.25, 31.56], [-5.76, 5.77, 30.32], [-7.29, 8.28, 28.38], [-9.63, 6.76, 44.31], [-0.32, 2.21, 42.35], [-9.24, 8.78, 41.11], [4.73, 7.26, 41.13], [-9.63, 6.75, 39.89], [-0.31, 2.21, 37.98], [-9.63, 6.75, 34.7], [-0.31, 2.21, 32.79], [-9.24, 8.77, 31.54], [4.73, 7.26, 31.54], [-9.62, 6.75, 30.32], [-0.31, 2.28, 28.48], [2.79, 7.77, 44.31], [-4.2, 3.22, 42.35], [-2.25, 2.72, 41.11], [0.85, 8.27, 41.13], [2.79, 7.76, 39.89], [-4.2, 3.22, 37.98], [2.79, 7.76, 34.7], [-4.2, 3.22, 32.79], [-2.26, 2.71, 31.52], [0.85, 8.26, 31.54], [2.79, 7.76, 30.34], [-4.21, 3.18, 28.22], [-1.09, 8.78, 44.31], [-2.65, 11.3, 42.35], [-0.7, 10.79, 41.11], [-3.03, 9.28, 41.13], [-1.09, 8.77, 39.89], [-2.64, 11.3, 37.98], [-1.09, 8.77, 34.7], [-2.64, 11.3, 32.79], [-0.7, 10.79, 31.51], [-3.03, 9.28, 31.56], [-1.11, 8.78, 30.34], [-2.66, 11.33, 28.3], [-4.98, 9.79, 44.31], [-6.53, 12.31, 42.35], [-4.58, 11.8, 41.11], [-6.91, 10.29, 41.13], [-4.97, 9.78, 39.89], [-6.52, 12.31, 37.98], [-4.97, 9.78, 34.7], [-6.52, 12.31, 32.79], [-4.58, 11.8, 31.51], [-6.9, 10.29, 31.55], [-4.96, 9.77, 30.32], [-6.52, 12.37, 28.18]], "relaxed_positions_A": [[-2.16, 7.13, 6.89], [-3.76, 9.9, 6.91], [-5.45, 7.21, 7.7], [-2.5, 12.11, 7.63], [-5.02, 10.35, 8.07], [-2.64, 8.63, 7.73], [-1.18, 9.68, 8.55], [-4.44, 11.71, 9.11], [-3.59, 8.3, 9.35], [-6.8, 6.22, 9.6], [-2.73, 10.51, 10.46], [-5.47, 8.71, 10.64], [-2.74, 7.1, 10.52], [-5.47, 12.41, 10.54], [-9.56, 6.24, 11.45], [-1.81, 7.87, 11.95], [-6.37, 4.35, 11.84], [-4.08, 9.72, 12.32], [-5.44, 7.07, 13.25], [-8.15, 5.3, 13.25], [-5.44, 10.6, 13.25], [-2.72, 8.83, 13.25], [-1.36, 9.72, 14.18], [-4.51, 11.48, 14.61], [-3.65, 7.95, 14.61], [-6.79, 6.18, 15.04], [-2.72, 10.6, 15.97], [-5.44, 8.83, 15.97], [-2.72, 7.07, 15.97], [-5.44, 12.37, 15.97], [-9.51, 6.18, 16.9], [-1.79, 7.95, 17.33], [-6.36, 4.42, 17.33], [-4.08, 9.72, 17.76], [-5.44, 7.07, 18.68], [-8.15, 5.3, 18.68], [-5.44, 10.6, 18.68], [-2.72, 8.83, 18.68], [-1.36, 9.72, 19.61], [-4.52, 11.41, 20.09], [-3.69, 7.92, 19.98], [-6.78, 6.22, 20.47], [-2.68, 10.6, 21.48], [-5.44, 8.77, 21.34], [-2.76, 7.19, 21.4], [-5.46, 12.32, 21.41], [-4.11, 13.23, 22.24], [-1.98, 8.46, 22.53], [-6.49, 4.73, 22.91], [-4.13, 9.92, 23.56], [-5.39, 7.35, 24.33], [-3.23, 12.48, 24.2], [-5.84, 10.33, 23.96], [-2.75, 8.71, 24.21], [-1.36, 9.63, 25.13], [-3.14, 7.2, 25.09], [-7.6, 7.13, 6.89], [1.67, 2.83, 6.91], [-0.01, 0.14, 7.7], [2.94, 5.05, 7.63], [0.42, 3.28, 8.07], [-8.08, 8.63, 7.73], [-6.62, 9.68, 8.55], [0.99, 4.64, 9.11], [-9.03, 8.3, 9.35], [4.08, 6.22, 9.6], [-8.17, 10.51, 10.46], [-0.04, 1.64, 10.64], [-8.18, 7.1, 10.52], [-0.03, 5.35, 10.54], [1.32, 6.24, 11.45], [-7.25, 7.87, 11.95], [-6.37, 11.42, 11.84], [1.36, 2.65, 12.32], [-10.87, 7.07, 13.25], [2.72, 5.3, 13.25], [0.0, 3.53, 13.25], [-8.15, 8.83, 13.25], [-6.79, 9.72, 14.18], [0.93, 4.42, 14.61], [-9.08, 7.95, 14.61], [4.08, 6.18, 15.04], [-8.15, 10.6, 15.97], [0.0, 1.77, 15.97], [-8.15, 7.07, 15.97], [0.0, 5.3, 15.97], [1.36, 6.18, 16.9], [-7.22, 7.95, 17.33], [-6.36, 11.48, 17.33], [1.36, 2.65, 17.76], [-10.87, 7.07, 18.68], [2.72, 5.3, 18.68], [0.0, 3.53, 18.68], [-8.15, 8.83, 18.68], [-6.79, 9.72, 19.61], [0.91, 4.47, 20.03], [-9.08, 7.94, 20.02], [4.12, 6.27, 20.52], [-8.26, 10.4, 21.41], [0.0, 1.25, 21.55], [-8.15, 7.05, 21.39], [-0.03, 5.36, 21.38], [1.28, 6.28, 22.3], [-7.38, 8.16, 22.68], [-6.52, 11.47, 22.73], [1.42, 3.01, 23.51], [-0.56, 0.67, 25.75], [2.45, 5.36, 24.05], [-0.31, 3.34, 23.83], [-8.36, 8.66, 24.26], [-6.82, 9.4, 25.11], [-9.24, 7.41, 25.19], [3.27, 7.13, 6.89], [-3.76, 2.83, 6.91], [-0.01, 7.21, 7.7], [-2.5, 5.05, 7.63], [-5.02, 3.28, 8.07], [2.79, 8.63, 7.73], [-1.18, 2.61, 8.55], [-4.44, 4.64, 9.11], [1.84, 8.3, 9.35], [-1.36, 6.22, 9.6], [-2.73, 3.45, 10.46], [-0.04, 8.71, 10.64], [2.69, 7.1, 10.52], [-5.47, 5.35, 10.54], [-4.12, 6.24, 11.45], [3.62, 7.87, 11.95], [-0.93, 4.35, 11.84], [-4.08, 2.65, 12.32], [0.0, 7.07, 13.25], [-2.72, 5.3, 13.25], [-5.44, 3.53, 13.25], [-2.72, 1.77, 13.25], [-1.36, 2.65, 14.18], [-4.51, 4.42, 14.61], [1.79, 7.95, 14.61], [-1.36, 6.18, 15.04], [-2.72, 3.53, 15.97], [0.0, 8.83, 15.97], [2.72, 7.07, 15.97], [-5.44, 5.3, 15.97], [-4.08, 6.18, 16.9], [3.65, 7.95, 17.33], [-0.93, 4.42, 17.33], [-4.08, 2.65, 17.76], [0.0, 7.07, 18.68], [-2.72, 5.3, 18.68], [-5.44, 3.53, 18.68], [-2.72, 1.77, 18.68], [-1.36, 2.65, 19.61], [-4.52, 4.41, 20.11], [1.78, 7.91, 19.97], [-1.35, 6.34, 20.51], [-2.71, 3.34, 21.39], [-0.0, 8.55, 21.43], [2.67, 7.1, 21.37], [-5.42, 5.39, 21.43], [-4.16, 6.37, 22.36], [3.41, 8.32, 22.56], [-1.05, 4.51, 22.69], [-4.13, 2.95, 23.49], [-0.13, 7.65, 25.34], [-2.88, 5.16, 24.12], [-0.37, 10.49, 23.93], [2.59, 8.75, 24.16], [-1.47, 2.72, 25.02], [2.22, 7.37, 25.26], [2.0, 3.78, 44.18], [0.45, 6.3, 42.22], [2.39, 5.8, 40.98], [0.06, 4.28, 41.0], [2.01, 3.77, 39.76], [0.45, 6.3, 37.85], [2.01, 3.77, 34.57], [0.45, 6.3, 32.66], [2.39, 5.8, 31.42], [0.07, 4.28, 31.47], [2.02, 3.76, 30.27], [0.42, 6.26, 28.32], [-1.88, 4.79, 44.18], [-3.43, 7.31, 42.22], [-1.49, 6.81, 40.98], [-3.82, 5.29, 41.0], [-1.88, 4.78, 39.76], [-3.43, 7.31, 37.85], [-1.88, 4.78, 34.57], [-3.43, 7.31, 32.66], [-1.48, 6.8, 31.45], [-3.83, 5.28, 31.49], [-1.9, 4.8, 30.27], [-3.44, 7.31, 28.4], [-5.76, 5.8, 44.18], [-7.32, 8.32, 42.22], [-5.37, 7.81, 40.98], [-7.7, 6.3, 41.0], [-5.76, 5.79, 39.76], [-7.31, 8.32, 37.85], [-5.76, 5.79, 34.57], [-7.31, 8.32, 32.66], [-5.37, 7.82, 31.47], [-7.7, 6.3, 31.49], [-5.76, 5.81, 30.25], [-7.31, 8.33, 28.37], [-9.64, 6.81, 44.18], [-0.33, 2.26, 42.22], [-9.25, 8.82, 40.98], [4.72, 7.31, 41.0], [-9.64, 6.8, 39.76], [-0.32, 2.26, 37.85], [-9.64, 6.8, 34.57], [-0.32, 2.26, 32.66], [-9.25, 8.82, 31.46], [4.72, 7.31, 31.47], [-9.62, 6.8, 30.26], [-0.31, 2.31, 28.42], [2.78, 7.82, 44.18], [-4.21, 3.27, 42.22], [-2.27, 2.77, 40.98], [0.84, 8.32, 41.0], [2.78, 7.81, 39.76], [-4.21, 3.27, 37.85], [2.78, 7.81, 34.57], [-4.21, 3.27, 32.66], [-2.27, 2.76, 31.44], [0.84, 8.31, 31.46], [2.78, 7.82, 30.26], [-4.21, 3.26, 28.3], [-1.1, 8.83, 44.18], [-2.66, 11.35, 42.22], [-0.71, 10.84, 40.98], [-3.04, 9.33, 41.0], [-1.1, 8.82, 39.76], [-2.65, 11.34, 37.85], [-1.1, 8.82, 34.57], [-2.65, 11.35, 32.66], [-0.71, 10.84, 31.44], [-3.04, 9.33, 31.49], [-1.11, 8.83, 30.26], [-2.67, 11.36, 28.32], [-4.99, 9.84, 44.18], [-6.54, 12.36, 42.22], [-4.6, 11.85, 40.98], [-6.92, 10.34, 41.0], [-4.98, 9.83, 39.76], [-6.54, 12.35, 37.85], [-4.98, 9.83, 34.57], [-6.54, 12.36, 32.66], [-4.6, 11.85, 31.44], [-6.92, 10.35, 31.48], [-4.97, 9.81, 30.25], [-6.54, 12.4, 28.26]], "largest_force_eV_per_A": 0.038}, "notes_on_the_results": {"warnings": ["Alone, the slab of CaGeN₂ has states deep in its gap, as a face that isn't fully reconstructed does. Its bare levels, the dipole and the work may therefore be far from a real surface's, and so may the line-up where the crystals hardly bond.", "The joined cell has rearranged, moving an atom of Ca in CaGeN₂ by 1.8 Å, and another search could end elsewhere.", "Alone, the slab of CaGeN₂ has rearranged, moving an atom of Ca by 2.0 Å, much as in the joined cell. Its bare levels are that slab's, and the work is measured against it."]}, "run_times": ["structure search with the learned potential PET-MAD and D3 (252 atoms): 1,226 s on 16 vCPUs (AMD EPYC).", "r²SCAN+rVV10 potentials and edges of a bulk crystal in our DFT code, 2 runs (6 to 8 atoms): 5 to 8 s each on 16 vCPUs (AMD EPYC, Intel Xeon).", "HSE06 band edges of a bulk crystal in our DFT code (8 atoms): 9 s on 16 vCPUs (Intel Xeon).", "HSE06 band edges of a bulk crystal in our DFT code (6 atoms): 26 s on 16 vCPUs (AMD EPYC).", "r²SCAN+rVV10 relaxation of a slab in our DFT code (252 atoms): 5,271 s on 16 vCPUs (AMD EPYC).", "r²SCAN+rVV10 relaxation of a slab in our DFT code, 5 runs (84 to 252 atoms): 305 to 2,512 s each on 16 vCPUs (AMD EPYC, Intel Xeon).", "r²SCAN+rVV10 single point of a slab in our DFT code, 2 runs (252 atoms): 277 to 401 s each on 60 vCPUs (AMD EPYC, Intel Xeon).", "r²SCAN+rVV10 single point of a slab in our DFT code, 3 runs (84 to 168 atoms): 146 to 163 s each on 16 vCPUs (AMD EPYC, Intel Xeon)."]}